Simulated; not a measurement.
{"material": "Pnma Cd₂GeAs₄(001) on P3₁21 Te(10-10)", "family": "junctions of semiconductors and insulators", "design": {"substrate": "Te", "film": "Cd2GeAs4", "fit": 1}, "method": "One abrupt interface between two stoichiometric slabs in vacuum, at 0 K, with the film strained to the substrate. Indices are on the axes of each space group's standard setting. Each crystal was relaxed beforehand in r²SCAN+rVV10 in VASP. The learned potential PET-MAD ranked its faces and endings, and with D3 chose the arrangement, and but for magnetic metals and some other magnets set the film's thinning and inner displacements and each slab's far face, which DFT holds as they are. r²SCAN+rVV10 in our DFT code (PAW, 480 eV, dipole correction) relaxed up to 6 Å on each side of the interface, and the same atoms of each slab alone, for up to three pairs of endings. The values are those of the pair with the highest work of separation less the cost of its two cuts, which is the potential's less what the bare slabs gain in DFT. Band edges are those of the unstrained bulk crystals in HSE06, plus any spin–orbit shift, lined up by the atoms' potentials in each slab's middle, and followed to the interface along any field there. The spin–orbit shifts of Te are HSE06's own, on that build. They're how far the whole zone's edges move, against the mean potential, when the coupling is turned on. The spin–orbit shifts of Cd₂GeAs₄ are from r²SCAN in VASP.", "check_against_measurements": {"summary": "The valence offsets were compared with published measurements on 103 pairs, whatever face was measured, and the conduction offsets on 40, many of them derived from measured gaps. They were 0.91 and 0.93 eV off (root mean square). Half of the valence offsets were within 0.38 eV, but 19 missed by over 1 eV, and the worst by 3.9 eV. Sorted afterwards, those with a face that is said to be made neutral by a partly filled plane, or with a warning of a field, did no better than predicting no change, and those with a gap of over 6 eV were about 1.2 eV off. The work and the dipole are unchecked. About a fifth of the library was added after this comparison: most of its magnets, ordered alloys and semimetals, every crystal of over 24 atoms, and those with Pr, Nd or a noble gas.", "properties": {"valence offset": {"bar": "missed, with a mean error in a change of 0.92 eV, against a bar of 0.35 and 1.76 for predicting no change", "least_change_taken_as_resolved": "0.95 eV"}, "conduction offset": {"bar": "missed, with a mean error in a change of 0.70 eV, against a bar of 0.35 and 1.42 for predicting no change", "least_change_taken_as_resolved": "0.95 eV"}}}, "warnings": ["Only those faces of Cd₂GeAs₄ that have small cells were tried, so it may have one of lower energy.", "Nothing tests how far the two crystals would react in time, or whether this interface could be grown. Other faces, endings or oxygen contents can give very different values."], "caution": "Some of these results are doubtful; see the notes after them.", "substrate": {"formula": "Te", "space_group": "P3_121", "lattice_lengths_A": [4.467, 4.467, 5.95], "face": "(10-10)", "cells_in_the_ending": 1, "outer_planes_before_relaxing": "Te, Te at 1.0 Å, Te at 2.1 Å", "hse06_gap_eV": 0.36, "r2scan_rvv10_gap_without_spin_orbit_coupling_eV": 0.34, "spin_orbit_coupling_included": true, "bare_ionisation_energy_eV": 4.66, "bare_electron_affinity_eV": 4.31}, "film": {"formula": "Cd2GeAs4", "space_group": "Pnma", "lattice_lengths_A": [7.23, 7.416, 12.73], "face": "(001)", "cells_in_the_ending": 1, "outer_planes_before_relaxing": "As₂, Cd₂ at 0.6 Å, GeAs at 1.2 Å, As at 1.7 Å", "on_the_relaxed_bare_face": "each element's outermost atom lies at a depth of 0.0 Å for As, 1.2 Å for Cd and 1.3 Å for Ge", "note": "The lattice lengths are the unstrained crystal's, and the bare levels the strained film's.", "hse06_gap_eV": 0.73, "r2scan_rvv10_gap_without_spin_orbit_coupling_eV": 0.57, "spin_orbit_coupling_included": true, "bare_ionisation_energy_eV": 4.8, "bare_electron_affinity_eV": 4.06}, "fit": "3 cells of Cd₂GeAs₄(001) on 6 of Te(10-10), with [010] along [1-21-3], in 159.5 Å² and 276 atoms; the film is strained by +2.5% and −3.3% in the plane and +0.5% along its normal", "values": {"valence_offset_eV": -0.1, "conduction_offset_eV": 0.27, "work_of_separation_J_per_m2": 0.26, "shortest_distance_across_A": 2.57, "interface_dipole_eV": 0.03, "alignment": "between types I and II, as the two valence edges are nearly level"}, "standard_errors": {}, "definitions": {"valence_offset_eV": "The film's valence edge less the substrate's.", "conduction_offset_eV": "The film's conduction edge less the substrate's.", "work_of_separation_J_per_m2": "The energy to part the interface into two relaxed slabs, with the film still strained.", "shortest_distance_across_A": "The shortest distance between an atom of the substrate and one of the film.", "interface_dipole_eV": "How far joining raises the film's levels against the substrate's, from where a common vacuum level puts them."}, "search": ["the learned potential PET-MAD, with D3's dispersion, relaxed 32 placings, and has a work of separation of 0.37 J/m² for this one", "Te ends, before relaxing and in one cell of its face, in Te, Te at 1.0 Å, Te at 2.1 Å", "Cd₂GeAs₄ ends, before relaxing and in one cell of its face, in As₂, Cd₂ at 0.6 Å, GeAs at 1.2 Å, As at 1.7 Å"], "other_endings": [], "bonding": "shortest distance across 2.57 Å (As–Te, the film's atom first); contacts within 1.17 times their covalent radii and 0.7 Å of both atoms' shortest: As–Te 1.3 per nm² at 2.57–2.66 Å, Cd–Te 3.8 per nm² at 2.82–3.14 Å", "structure": {"cell_A": [[4.467, 5.95, 0.0], [-17.866, 11.901, 0.0], [0.0, 0.0, 60.48]], "symbols": "Te Te Te Te Te Te Te Te Te Te Te Te Te Te Te Te Te Te Te Te Te Te Te Te Te Te Te Te Te Te Te Te Te Te Te Te Te Te Te Te Te Te Te Te Te Te Te Te Te Te Te Te Te Te Te Te Te Te Te Te Te Te Te Te Te Te Te Te Te Te Te Te Te Te Te Te Te Te Te Te Te Te Te Te Te Te Te Te Te Te Te Te Te Te Te Te Te Te Te Te Te Te Te Te Te Te Te Te As As Cd Cd Ge As As As As Ge Cd Cd As As As As Cd Cd Ge As As As As Ge Cd Cd As As As As Cd Cd Ge As As As As Ge Cd Cd As As As As Cd Cd Ge As As As As Ge Cd Cd As As As As Cd Cd Ge As As As As Ge Cd Cd As As As As Cd Cd Ge As As As As Ge Cd Cd As As As As Cd Cd Ge As As As As Ge Cd Cd As As As As Cd Cd Ge As As As As Ge Cd Cd As As As As Cd Cd Ge As As As As Ge Cd Cd As As As As Cd Cd Ge As As As As Ge Cd Cd As As As As Cd Cd Ge As As As As Ge Cd Cd As As As As Cd Cd Ge As As As As Ge Cd Cd As As", "substrate_atoms": 108, "positions_from_the_learned_potential_A": [[-10.65, 11.79, 6.57], [-12.33, 13.8, 7.49], [-10.58, 15.78, 8.6], [-12.83, 11.89, 10.49], [-10.12, 13.88, 11.51], [-12.81, 15.87, 12.53], [-10.57, 11.9, 14.35], [-12.35, 13.88, 15.38], [-10.57, 15.87, 16.4], [-12.81, 11.9, 18.22], [-10.12, 13.88, 19.24], [-12.81, 15.87, 20.27], [-10.57, 11.9, 22.09], [-12.35, 13.88, 23.11], [-10.69, 15.92, 24.17], [-14.01, 13.0, 26.41], [-11.57, 14.31, 27.15], [-13.1, 16.43, 28.14], [-6.18, 5.84, 6.57], [-7.86, 7.85, 7.49], [-6.12, 9.83, 8.6], [-8.36, 5.94, 10.49], [-5.65, 7.93, 11.51], [-8.34, 9.92, 12.53], [-6.11, 5.95, 14.35], [-7.88, 7.93, 15.38], [-6.11, 9.92, 16.4], [-8.34, 5.95, 18.22], [-5.65, 7.93, 19.24], [-8.34, 9.92, 20.27], [-6.11, 5.95, 22.09], [-7.88, 7.93, 23.11], [-6.1, 9.91, 24.11], [-8.6, 5.85, 25.84], [-6.1, 7.84, 26.7], [-8.37, 9.45, 28.04], [-6.18, 11.79, 6.57], [-7.86, 13.8, 7.49], [-10.58, 9.83, 8.6], [-8.36, 11.89, 10.49], [-10.12, 7.93, 11.51], [-12.81, 9.92, 12.53], [-6.11, 11.9, 14.35], [-7.88, 13.88, 15.38], [-10.57, 9.92, 16.4], [-8.34, 11.9, 18.22], [-10.12, 7.93, 19.24], [-12.81, 9.92, 20.27], [-6.11, 11.9, 22.09], [-7.88, 13.88, 23.11], [-10.67, 9.94, 24.15], [-8.59, 11.78, 26.58], [-10.82, 7.42, 27.27], [-12.81, 9.56, 27.77], [-1.72, 5.84, 6.57], [-3.4, 7.85, 7.49], [-1.65, 9.83, 8.6], [-3.89, 5.94, 10.49], [-1.18, 7.93, 11.51], [-3.87, 9.92, 12.53], [-1.64, 5.95, 14.35], [-3.42, 7.93, 15.38], [-1.64, 9.92, 16.4], [-3.87, 5.95, 18.22], [-1.18, 7.93, 19.24], [-3.87, 9.92, 20.27], [-1.64, 5.95, 22.09], [-3.42, 7.93, 23.11], [-5.75, 4.31, 24.36], [-3.77, 6.3, 25.61], [-1.55, 8.05, 27.12], [-4.22, 9.72, 27.71], [-15.12, 11.79, 6.57], [1.07, 1.9, 7.49], [2.82, 3.88, 8.6], [-17.29, 11.89, 10.49], [-14.58, 13.88, 11.51], [0.59, 3.97, 12.53], [-15.04, 11.9, 14.35], [1.05, 1.98, 15.38], [2.83, 3.97, 16.4], [-17.27, 11.9, 18.22], [-14.58, 13.88, 19.24], [0.59, 3.97, 20.27], [-15.04, 11.9, 22.09], [1.05, 1.98, 23.11], [2.83, 3.97, 24.17], [-17.43, 12.2, 25.84], [-15.12, 13.33, 28.94], [1.09, 4.01, 27.71], [2.75, 5.84, 6.57], [1.07, 7.85, 7.49], [-1.65, 3.88, 8.6], [0.57, 5.94, 10.49], [-1.18, 1.98, 11.51], [-3.87, 3.97, 12.53], [2.83, 5.95, 14.35], [1.05, 7.93, 15.38], [-1.64, 3.97, 16.4], [0.59, 5.95, 18.22], [-1.18, 1.98, 19.24], [-3.87, 3.97, 20.27], [2.83, 5.95, 22.09], [1.05, 7.93, 23.11], [-1.53, 3.97, 24.13], [0.57, 6.42, 26.19], [-1.41, 2.33, 26.9], [-3.38, 4.46, 28.32], [-16.25, 11.26, 53.91], [-14.01, 14.05, 53.88], [1.93, 3.51, 52.76], [-0.38, 0.63, 52.78], [-0.41, 7.31, 52.57], [-2.43, 4.08, 52.54], [1.6, 6.02, 52.02], [0.54, 2.23, 50.84], [-13.32, 16.01, 50.44], [-15.34, 12.81, 50.42], [0.64, 4.67, 49.8], [-1.78, 1.29, 49.81], [-3.87, 2.81, 49.21], [-1.59, 5.97, 49.24], [-0.89, 0.83, 47.35], [1.4, 4.01, 47.33], [-14.25, 14.54, 46.76], [-16.63, 11.21, 46.75], [-0.44, 2.91, 46.14], [1.59, 6.11, 46.1], [-2.43, 4.21, 45.61], [-13.22, 15.87, 44.58], [0.63, 2.07, 44.09], [2.66, 5.26, 44.04], [-1.4, 5.54, 43.43], [-3.49, 2.92, 43.44], [-1.37, 1.4, 42.85], [0.81, 4.17, 42.86], [-16.26, 11.31, 40.95], [-14.07, 14.08, 40.93], [1.59, 3.56, 40.36], [-0.51, 0.95, 40.35], [-0.32, 7.25, 39.75], [-2.36, 4.05, 39.7], [1.67, 5.96, 39.21], [0.54, 2.23, 38.19], [-13.31, 16.03, 37.69], [-15.34, 12.83, 37.65], [0.64, 4.63, 37.04], [-1.74, 1.29, 37.04], [-3.87, 2.81, 36.44], [-1.58, 6.0, 36.47], [-0.92, 0.81, 34.56], [1.32, 3.93, 34.57], [-14.34, 14.45, 34.01], [-16.6, 11.26, 33.99], [-0.58, 2.93, 33.37], [1.51, 6.06, 33.41], [-2.49, 4.25, 32.73], [-13.25, 15.86, 31.93], [0.47, 2.13, 31.25], [2.62, 5.25, 31.38], [-1.96, 5.89, 30.25], [-3.52, 2.76, 30.62], [-1.41, 1.19, 29.98], [0.53, 4.4, 30.27], [-4.34, 3.32, 53.91], [-2.1, 6.12, 53.88], [-4.02, 7.48, 52.76], [-6.33, 4.6, 52.78], [-6.36, 11.27, 52.57], [-8.39, 8.04, 52.54], [-4.36, 9.98, 52.02], [-5.41, 6.2, 50.84], [-1.4, 8.08, 50.44], [-3.43, 4.87, 50.42], [-5.32, 8.64, 49.8], [-7.73, 5.26, 49.81], [-9.83, 6.78, 49.21], [-7.55, 9.94, 49.24], [-6.84, 4.8, 47.35], [-4.55, 7.98, 47.33], [-2.34, 6.61, 46.76], [-4.72, 3.27, 46.75], [-6.4, 6.88, 46.14], [-4.36, 10.08, 46.1], [-8.39, 8.17, 45.61], [-1.3, 7.94, 44.58], [-5.33, 6.03, 44.09], [-3.29, 9.23, 44.04], [-7.35, 9.5, 43.43], [-9.45, 6.89, 43.44], [-7.32, 5.37, 42.85], [-5.14, 8.14, 42.86], [-4.35, 3.38, 40.95], [-2.16, 6.15, 40.93], [-4.37, 7.52, 40.36], [-6.47, 4.91, 40.35], [-6.28, 11.22, 39.75], [-8.31, 8.02, 39.7], [-4.28, 9.93, 39.21], [-5.42, 6.19, 38.19], [-1.4, 8.1, 37.69], [-3.43, 4.9, 37.65], [-5.32, 8.6, 37.04], [-7.7, 5.26, 37.04], [-9.82, 6.78, 36.44], [-7.54, 9.96, 36.47], [-6.77, 4.85, 34.61], [-4.52, 8.01, 34.57], [-2.33, 6.59, 33.94], [-4.64, 3.36, 33.95], [-6.4, 6.95, 33.4], [-4.33, 10.16, 33.42], [-8.39, 8.21, 32.81], [-1.37, 7.96, 31.77], [-5.33, 6.1, 31.37], [-3.29, 9.38, 31.36], [-7.21, 9.56, 30.71], [-9.37, 6.71, 30.73], [-7.23, 5.36, 29.96], [-5.02, 8.2, 30.16], [-10.29, 7.29, 53.91], [-8.06, 10.08, 53.88], [-9.98, 11.45, 52.76], [-12.29, 8.57, 52.78], [-12.32, 15.24, 52.57], [-14.34, 12.01, 52.54], [-10.31, 13.95, 52.02], [-11.37, 10.16, 50.84], [-7.36, 12.05, 50.44], [-9.39, 8.84, 50.42], [-11.27, 12.61, 49.8], [-13.69, 9.23, 49.81], [-15.78, 10.74, 49.21], [-13.5, 13.9, 49.24], [-12.8, 8.76, 47.35], [-10.51, 11.95, 47.33], [-8.3, 10.58, 46.76], [-10.67, 7.24, 46.75], [-12.35, 10.85, 46.14], [-10.32, 14.04, 46.1], [-14.34, 12.14, 45.61], [-7.26, 11.9, 44.58], [-11.28, 10.0, 44.09], [-9.25, 13.2, 44.04], [-13.31, 13.47, 43.43], [-15.4, 10.86, 43.44], [-13.28, 9.33, 42.85], [-11.1, 12.1, 42.86], [-10.3, 7.35, 40.95], [-8.12, 10.11, 40.93], [-10.32, 11.49, 40.36], [-12.42, 8.88, 40.35], [-12.23, 15.18, 39.75], [-14.27, 11.98, 39.7], [-10.24, 13.89, 39.21], [-11.37, 10.16, 38.19], [-7.35, 12.06, 37.69], [-9.39, 8.86, 37.65], [-11.27, 12.56, 37.04], [-13.65, 9.23, 37.04], [-15.78, 10.75, 36.44], [-13.49, 13.93, 36.47], [-12.77, 8.77, 34.59], [-10.51, 11.96, 34.54], [-8.31, 10.58, 33.97], [-10.63, 7.29, 33.95], [-12.38, 10.86, 33.39], [-10.3, 14.08, 33.34], [-14.35, 12.11, 32.82], [-7.25, 11.97, 31.8], [-11.3, 10.03, 31.33], [-9.3, 13.15, 31.27], [-12.99, 13.47, 30.81], [-15.64, 10.99, 30.54], [-13.43, 9.41, 30.25], [-10.98, 12.04, 29.93]], "relaxed_positions_A": [[-10.65, 11.79, 6.57], [-12.33, 13.8, 7.49], [-10.58, 15.78, 8.6], [-12.83, 11.89, 10.49], [-10.12, 13.88, 11.51], [-12.81, 15.87, 12.53], [-10.57, 11.9, 14.35], [-12.35, 13.88, 15.38], [-10.57, 15.87, 16.4], [-12.81, 11.9, 18.22], [-10.12, 13.88, 19.24], [-12.81, 15.87, 20.27], [-10.57, 11.9, 22.09], [-12.35, 13.88, 23.11], [-10.65, 15.91, 24.12], [-13.9, 12.97, 26.37], [-11.48, 14.22, 27.15], [-13.05, 16.37, 28.1], [-6.18, 5.84, 6.57], [-7.86, 7.85, 7.49], [-6.12, 9.83, 8.6], [-8.36, 5.94, 10.49], [-5.65, 7.93, 11.51], [-8.34, 9.92, 12.53], [-6.11, 5.95, 14.35], [-7.88, 7.93, 15.38], [-6.11, 9.92, 16.4], [-8.34, 5.95, 18.22], [-5.65, 7.93, 19.24], [-8.34, 9.92, 20.27], [-6.11, 5.95, 22.09], [-7.88, 7.93, 23.11], [-6.09, 9.92, 24.11], [-8.55, 5.87, 25.8], [-6.1, 7.81, 26.62], [-8.43, 9.49, 27.96], [-6.18, 11.79, 6.57], [-7.86, 13.8, 7.49], [-10.58, 9.83, 8.6], [-8.36, 11.89, 10.49], [-10.12, 7.93, 11.51], [-12.81, 9.92, 12.53], [-6.11, 11.9, 14.35], [-7.88, 13.88, 15.38], [-10.57, 9.92, 16.4], [-8.34, 11.9, 18.22], [-10.12, 7.93, 19.24], [-12.81, 9.92, 20.27], [-6.11, 11.9, 22.09], [-7.88, 13.88, 23.11], [-10.64, 9.95, 24.13], [-8.64, 11.8, 26.5], [-10.82, 7.48, 27.21], [-12.75, 9.61, 27.75], [-1.72, 5.84, 6.57], [-3.4, 7.85, 7.49], [-1.65, 9.83, 8.6], [-3.89, 5.94, 10.49], [-1.18, 7.93, 11.51], [-3.87, 9.92, 12.53], [-1.64, 5.95, 14.35], [-3.42, 7.93, 15.38], [-1.64, 9.92, 16.4], [-3.87, 5.95, 18.22], [-1.18, 7.93, 19.24], [-3.87, 9.92, 20.27], [-1.64, 5.95, 22.09], [-3.42, 7.93, 23.11], [-5.86, 4.19, 24.28], [-3.83, 6.29, 25.59], [-1.58, 8.12, 27.14], [-4.18, 9.77, 27.64], [-15.12, 11.79, 6.57], [1.07, 1.9, 7.49], [2.82, 3.88, 8.6], [-17.29, 11.89, 10.49], [-14.58, 13.88, 11.51], [0.59, 3.97, 12.53], [-15.04, 11.9, 14.35], [1.05, 1.98, 15.38], [2.83, 3.97, 16.4], [-17.27, 11.9, 18.22], [-14.58, 13.88, 19.24], [0.59, 3.97, 20.27], [-15.04, 11.9, 22.09], [1.05, 1.98, 23.11], [2.84, 3.99, 24.13], [-17.42, 12.18, 25.87], [-15.1, 13.31, 28.86], [1.12, 3.97, 27.69], [2.75, 5.84, 6.57], [1.07, 7.85, 7.49], [-1.65, 3.88, 8.6], [0.57, 5.94, 10.49], [-1.18, 1.98, 11.51], [-3.87, 3.97, 12.53], [2.83, 5.95, 14.35], [1.05, 7.93, 15.38], [-1.64, 3.97, 16.4], [0.59, 5.95, 18.22], [-1.18, 1.98, 19.24], [-3.87, 3.97, 20.27], [2.83, 5.95, 22.09], [1.05, 7.93, 23.11], [-1.58, 3.96, 24.13], [0.58, 6.43, 26.31], [-1.45, 2.28, 26.9], [-3.34, 4.49, 28.25], [-16.26, 11.28, 53.93], [-14.02, 14.07, 53.9], [1.93, 3.53, 52.79], [-0.38, 0.65, 52.8], [-0.41, 7.32, 52.6], [-2.44, 4.1, 52.57], [1.59, 6.03, 52.04], [0.54, 2.25, 50.86], [-13.32, 16.03, 50.46], [-15.35, 12.82, 50.45], [0.63, 4.69, 49.83], [-1.78, 1.31, 49.84], [-3.88, 2.83, 49.24], [-1.6, 5.99, 49.26], [-0.89, 0.85, 47.37], [1.4, 4.03, 47.35], [-14.26, 14.56, 46.79], [-16.63, 11.22, 46.77], [-0.45, 2.93, 46.17], [1.59, 6.13, 46.12], [-2.44, 4.23, 45.63], [-13.22, 15.89, 44.61], [0.63, 2.09, 44.11], [2.66, 5.28, 44.07], [-1.4, 5.55, 43.46], [-3.5, 2.94, 43.47], [-1.37, 1.42, 42.87], [0.81, 4.19, 42.88], [-16.26, 11.33, 40.98], [-14.08, 14.1, 40.96], [1.58, 3.58, 40.39], [-0.52, 0.96, 40.38], [-0.33, 7.27, 39.77], [-2.36, 4.07, 39.73], [1.67, 5.98, 39.24], [0.53, 2.25, 38.21], [-13.31, 16.05, 37.72], [-15.35, 12.85, 37.67], [0.63, 4.65, 37.06], [-1.75, 1.31, 37.07], [-3.87, 2.83, 36.47], [-1.59, 6.01, 36.49], [-0.92, 0.84, 34.55], [1.35, 3.97, 34.58], [-14.31, 14.49, 34.01], [-16.63, 11.23, 33.99], [-0.56, 2.97, 33.37], [1.51, 6.08, 33.39], [-2.52, 4.25, 32.76], [-13.24, 15.86, 31.88], [0.49, 2.16, 31.24], [2.64, 5.27, 31.36], [-1.99, 5.76, 30.37], [-3.52, 2.75, 30.61], [-1.39, 1.24, 29.95], [0.55, 4.42, 30.25], [-4.34, 3.34, 53.93], [-2.11, 6.14, 53.9], [-4.03, 7.5, 52.79], [-6.34, 4.62, 52.8], [-6.37, 11.29, 52.6], [-8.39, 8.06, 52.57], [-4.36, 10.0, 52.04], [-5.42, 6.21, 50.86], [-1.41, 8.1, 50.46], [-3.44, 4.89, 50.45], [-5.32, 8.66, 49.83], [-7.74, 5.28, 49.84], [-9.83, 6.79, 49.24], [-7.55, 9.95, 49.26], [-6.85, 4.81, 47.37], [-4.56, 8.0, 47.35], [-2.35, 6.63, 46.79], [-4.72, 3.29, 46.77], [-6.4, 6.9, 46.17], [-4.37, 10.1, 46.12], [-8.39, 8.19, 45.63], [-1.31, 7.95, 44.61], [-5.33, 6.05, 44.11], [-3.3, 9.25, 44.07], [-7.36, 9.52, 43.46], [-9.45, 6.91, 43.47], [-7.33, 5.38, 42.87], [-5.15, 8.15, 42.88], [-4.35, 3.4, 40.98], [-2.17, 6.17, 40.96], [-4.37, 7.54, 40.39], [-6.47, 4.93, 40.38], [-6.28, 11.23, 39.77], [-8.32, 8.03, 39.73], [-4.29, 9.95, 39.24], [-5.42, 6.21, 38.21], [-1.4, 8.12, 37.72], [-3.44, 4.91, 37.67], [-5.32, 8.61, 37.06], [-7.7, 5.28, 37.07], [-9.83, 6.8, 36.47], [-7.54, 9.98, 36.49], [-6.8, 4.83, 34.62], [-4.52, 8.03, 34.58], [-2.32, 6.62, 33.96], [-4.7, 3.3, 33.94], [-6.42, 6.95, 33.45], [-4.34, 10.15, 33.4], [-8.39, 8.24, 32.88], [-1.38, 7.96, 31.73], [-5.33, 6.1, 31.42], [-3.31, 9.38, 31.3], [-7.23, 9.5, 30.69], [-9.29, 6.73, 30.78], [-7.17, 5.39, 29.93], [-5.04, 8.14, 30.1], [-10.3, 7.31, 53.93], [-8.06, 10.1, 53.9], [-9.98, 11.46, 52.79], [-12.29, 8.59, 52.8], [-12.32, 15.26, 52.6], [-14.35, 12.03, 52.57], [-10.32, 13.97, 52.04], [-11.37, 10.18, 50.86], [-7.36, 12.07, 50.46], [-9.39, 8.86, 50.45], [-11.28, 12.62, 49.83], [-13.69, 9.24, 49.84], [-15.79, 10.76, 49.24], [-13.51, 13.92, 49.26], [-12.8, 8.78, 47.37], [-10.51, 11.97, 47.35], [-8.3, 10.6, 46.79], [-10.68, 7.26, 46.77], [-12.36, 10.86, 46.17], [-10.32, 14.06, 46.12], [-14.35, 12.16, 45.63], [-7.26, 11.92, 44.61], [-11.29, 10.02, 44.11], [-9.25, 13.22, 44.07], [-13.32, 13.49, 43.46], [-15.41, 10.88, 43.47], [-13.28, 9.35, 42.87], [-11.1, 12.12, 42.88], [-10.31, 7.36, 40.98], [-8.12, 10.13, 40.96], [-10.33, 11.51, 40.39], [-12.43, 8.9, 40.38], [-12.24, 15.2, 39.77], [-14.27, 12.0, 39.73], [-10.24, 13.91, 39.24], [-11.38, 10.18, 38.21], [-7.36, 12.08, 37.72], [-9.39, 8.88, 37.67], [-11.28, 12.58, 37.06], [-13.66, 9.24, 37.07], [-15.78, 10.76, 36.47], [-13.5, 13.95, 36.49], [-12.79, 8.75, 34.6], [-10.51, 11.98, 34.55], [-8.26, 10.65, 33.98], [-10.65, 7.24, 33.95], [-12.4, 10.86, 33.42], [-10.3, 14.08, 33.32], [-14.37, 12.13, 32.82], [-7.23, 11.94, 31.74], [-11.27, 10.03, 31.37], [-9.27, 13.14, 31.25], [-12.99, 13.43, 30.8], [-15.6, 11.0, 30.52], [-13.37, 9.43, 30.24], [-10.97, 12.01, 29.93]], "largest_force_eV_per_A": 0.025}, "notes_on_the_results": {"warnings": ["The joined cell has next to no gap in r²SCAN, so the offsets depend on how the states there are filled.", "The joined cell has rearranged, moving an atom of Te in Te by 2.0 Å, and another search could end elsewhere.", "The comparison with measurements had no search of the whole zone, and took every spin–orbit shift from r²SCAN, so it doesn't test how the edges of Te and Cd₂GeAs₄ are found here."]}, "run_times": ["structure search with the learned potential PET-MAD and D3 (276 atoms): 580 s on 16 vCPUs (AMD EPYC).", "r²SCAN+rVV10 potentials and edges of a bulk crystal in our DFT code, 2 runs (3 to 28 atoms): 4 to 20 s each on 16 vCPUs (AMD EPYC).", "HSE06 band edges of a bulk crystal in our DFT code (3 atoms): 7 s on 16 vCPUs (AMD EPYC).", "HSE06 band edges of a bulk crystal in our DFT code (28 atoms): 53 s on 60 vCPUs (AMD EPYC).", "r²SCAN+rVV10 relaxation of a slab in our DFT code (276 atoms): 1,661 s on 60 vCPUs (AMD EPYC).", "r²SCAN+rVV10 single point of a slab in our DFT code (276 atoms): 862 s on 60 vCPUs (Intel Xeon).", "r²SCAN+rVV10 relaxation of a slab in our DFT code, 2 runs (108 to 168 atoms): 266 to 1,072 s each on 16 vCPUs (AMD EPYC, Intel Xeon).", "r²SCAN+rVV10 single point of a slab in our DFT code, 2 runs (108 to 168 atoms): 174 to 908 s each on 16 vCPUs (AMD EPYC, Intel Xeon).", "r²SCAN+rVV10 relaxation of a slab in our DFT code, with no result as it stopped with an error, 2 runs: 537 to 600 s each on 16 vCPUs (AMD EPYC).", "HSE06 band edges of Te, at listed points and over the zone, in our DFT code (3 atoms): 18 s on 16 vCPUs (AMD EPYC).", "HSE06 band edges of Te over the zone, without and with spin–orbit coupling, each started from r²SCAN, in our DFT code (3 atoms): 130 s on 16 vCPUs (Intel Xeon).", "HSE06 band edges of Cd₂GeAs₄, at listed points and over the zone, in our DFT code (28 atoms): 30 s on 16 vCPUs (AMD EPYC)."]}